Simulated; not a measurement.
{"formula": "IrSbS", "space_group": "Pbca", "property": "orbital make-up of the electronic states", "method": {"name": "r²SCAN, with Löwdin's projections of the states", "program": "our DFT code", "known_error": "In our tests on 61 crystals, our DFT code and VASP agreed within 0.05 eV on a centre and 1 point on a share nine times in ten, but another choice of orbitals often changes a share by 10 to 60% of itself, and typically moves a centre by 0.1 eV, or by 0.3 for an early metal's d and 0.7 for a metal's p."}, "notes": ["Our DFT code projects the states on free atoms' orbitals, made orthogonal by Löwdin's method, and our own script averages over energy, so counts and shares are approximate.", "A shell's centre is the mean energy of the middle 80% of its filled states, over all its element's atoms, and its marks are the means around their 10% and 90% points. Its count includes its share of the bonds, so a formally empty shell has one too.", "Energies are from the valence-band top, and states are counted down to −12 eV, or −17 for Sb 5s, Sb 5p and S 3p. A shell may have gaps between its marks, so its centre is a mean and needn't be a level. Weight in a distant band can pull a mark far out, and the centre too.", "The shares of the highest filled and the lowest empty state are means over any states that are degenerate with them. Those within 0.3 eV can differ, since a flatter band nearby can outweigh that state.", "The rest of the states lies in shells that aren't named, such as most elements' outer s, or in no orbital, as between the atoms. Most metals' empty p shells aren't projected on, so their neighbours' counts and shares take in part of that weight.", "These states are calculated without spin–orbit coupling, which would split Ir 5d and Sb 5p.", "The remaining notes are on the crystal's structure and ground state.", "The gap in r²SCAN is typically 20 to 30% too narrow, by our tests."], "structure": {"cell": {"a": 6.074, "b": 6.159, "c": 12.189}, "sites": [["Ir", "8c", 0.0102, 0.1755, 0.1202], ["Sb", "8c", 0.118, 0.061, 0.3203], ["S", "8c", 0.1226, 0.6905, 0.5675]], "relaxed_in": "r²SCAN", "starting_structure": "a guess, made by putting other elements into another crystal's structure, and relaxing or resizing it with learned potentials"}, "values": {"filled_shells": {"Ir 5d": {"electrons_per_atom": 8.0, "centre_eV": -2.6, "lower_mark_eV": -5.5, "upper_mark_eV": -0.9}, "Sb 5s": {"electrons_per_atom": 1.6, "centre_eV": -9.3, "lower_mark_eV": -11.6, "upper_mark_eV": -4.3}, "Sb 5p": {"electrons_per_atom": 3.0, "centre_eV": -3.54, "lower_mark_eV": -7.9, "upper_mark_eV": -0.8}, "S 3p": {"electrons_per_atom": 4.5, "centre_eV": -4.28, "lower_mark_eV": -6.8, "upper_mark_eV": -1.0}}, "shares_within_0.3_eV_of_the_valence_band_top_percent": {"Ir 5d": 42, "S 3p": 31, "Sb 5p": 21, "Sb 5s": 1, "the rest": 5}, "shares_within_0.3_eV_of_the_conduction_band_bottom_percent": {"Ir 5d": 49, "S 3p": 15, "Sb 5p": 13, "Sb 5s": 10, "the rest": 13}, "shares_of_the_highest_filled_state_percent": {"Ir 5d": 61, "S 3p": 24, "Sb 5p": 9, "Sb 5s": 1, "the rest": 6}, "shares_of_the_lowest_empty_state_percent": {"Ir 5d": 58, "Sb 5s": 12, "S 3p": 10, "Sb 5p": 6, "the rest": 15}}, "ground_state": {"method": "r²SCAN", "program": "our DFT code", "energy_above_hull_meV_per_atom": 0, "magnetic_order": "none"}, "run_times": {"this_property": ["Our DFT code, r²SCAN single point with density of states (24 atoms, 48 k-points, 405-point k-mesh for the density of states): 32 s on 16 vCPUs (AMD EPYC)."]}}